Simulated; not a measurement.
{"reaction": "Al(CH3CH(CH3)O)(CH3)2 + CH3C(O)OH → Al(CH3CH(CH3)O)(CH3C(O)O)(CH3) + CH4", "what": "Protolysis in the gas: the CH3C(O)O of CH3C(O)OH takes the place of CH3 on Al, and that leaves with its H.", "abbreviations": {"CH3CH(CH3)O": "isopropoxide", "CH3C(O)O": "acetate"}, "about": "One reaction of two uncharged molecules in the gas. The first is a precursor for atomic layer or chemical vapour deposition, a fragment of one or the product of its earlier exchanges, and the other a co-reactant, etchant, by-product or radical that it may meet. Such reactions run where doses overlap, and are only analogues of those on a surface. The reaction was listed by rule, so the same pair may react faster in another way, and its molecules may never have been made. Each is taken as a monomer, though some, such as BH3 and many of Al's, dimerise. Formulas show which atoms are joined, and no multiple bonds.", "method": {"program": "PySCF 2.15.1, in Gaussian basis sets with density fitting. Elements beyond Kr have scalar-relativistic core potentials, and lighter ones no relativity.", "search": "The learned potential OrbMol-v2 searched each molecule's shapes, conformers and spins. It sought the path from random guesses with the bonds half made, and by drawing the free molecules together, and followed each saddle down on both sides. Isomers of one complex are taken to interconvert freely.", "structures": "The lowest few forms of each molecule and the lowest path's saddles were relaxed in ωB97X-D3(BJ), in def2-TZVP with def2-SVP on C and H. So were that path's intermediates, and the reactants' complex and the deepest one where the potential binds them by over 34 kJ/mol, in one whole spin. That functional also gave the harmonic vibrations (by finite differences), the dipoles, the Mayer bond orders and the Hirshfeld charges, whose free atoms are spherical, spin-restricted Hartree–Fock ones.", "energies": "Single points on those structures in def2-TZVPD, with no counterpoise correction. ωB97M-V is the main method, and each molecule has the spin that is lowest in it. Open shells are unrestricted, and so is a singlet saddle, pair's complex or molecule with a partly filled d shell, where ωB97X-D3(BJ) finds that lower. Those states were tested for stability only in that functional, from which the others start. The d⁰ molecules of Cr, Ru and Os were tested too, unless a doubt says otherwise, but are taken as open shells only where all four functionals prefer that by 8 kJ/mol or more, since exact exchange favours it. Other singlet molecules are restricted and untested. r²SCAN has no exact exchange, and usually puts barriers too low. Spin–orbit coupling is left out, but for the levels of free O, OH and halogen atoms, which are from separate first-order PBE0 runs in our DFT code.", "CCSD(T)": "On restricted Hartree–Fock orbitals with a frozen core, in def2-TZVPP, plus MP2's change on going to def2-QZVPP. It isn't extrapolated to a complete basis. Transition metals' outer s and p shells, and the d shells of Ga to Br and In to I, are correlated in these valence bases with no counterpoise correction, which overbinds their saddles and complexes (by up to 26 kJ/mol, or 39%, in a few tests in MP2).", "thermal_terms": "Ideal gases at 1 bar, of rigid rotors with unscaled harmonic vibrations, each in one conformer. The entropy of modes under about 100 cm⁻¹ is damped by Grimme's formula. All the methods share these terms.", "rates": "Transition-state theory from the free reactants over each saddle, with Eckart's tunnelling. That is in series with their meeting, as hard spheres 5 Å across, and with the products' parting, by detailed balance with such a meeting (or for a single product, with its falling apart at kT/h). They're forward rates, in the limit of high pressure, with any complex in a steady state. An error of 10 kJ/mol changes one eightfold at 300 °C. The shared entropies' error can be tenfold too, and isn't in the spread."}, "known_errors": ["Against measurements on small molecules, ωB97M-V missed three of our five marks. Its reaction enthalpies are off by 7 kJ/mol on average (8%) in 27 cases with no transition metal, which passed, and by 20 (24%) in 14 with one, which missed. Its 16 rates of abstraction are off threefold on average, which passed. Its 12 other rates are off twentyfold, and their changes between like cases by 106%, which missed. The worst are its only two of transition metals: Ti(NMe2)4 with NH3 is ten million times too slow, for no known reason, and Fe(CO)4 with H2, which changes spin, 20,000 times too fast. Its 20 activation energies are off by 7 kJ/mol (42%), which missed. In that order CCSD(T), which lacks that Ti case, is off by 6%, 16%, elevenfold, eightfold and 21%. Four more cases have no calculated rate. Nearly all the rates are of silanes and germanes, and none is of Mo, W, Ru, Rh or Ir, nor of an exchange between centres, a silylation, an addition to an oxo or a transfer of O.", "In 47 random cases with a rate, most of them small, a separate search from other random starts gave one over ten times higher in 1 (2%), by 300,000 times, and over ten times lower in 2.", "DFT refines only the potential's lowest saddle for a stage, unless that fails. "], "molecules": {"Al(CH3CH(CH3)O)(CH3)2": {"spin": "singlet", "reacting_bonds": ["Al–C 1.95 Å, order 1.08"], "charges_e": ["Al +0.61"], "dipole_D": 0.99, "symmetry_number": 1}, "CH3C(O)OH": {"spin": "singlet", "reacting_bonds": ["H–O 0.97 Å, order 0.95"], "dipole_D": 1.77, "symmetry_number": 1}, "Al(CH3CH(CH3)O)(CH3C(O)O)(CH3)": {"spin": "singlet", "reacting_bonds": ["Al–O 1.92 Å, order 0.62; summed over that group's 2 donor atoms, 1.24"], "charges_e": ["Al +0.57"], "dipole_D": 3.14, "symmetry_number": 1}, "CH4": {"spin": "singlet", "reacting_bonds": ["H–C 1.10 Å, order 1.00"], "dipole_D": 0.0, "symmetry_number": 12}}, "reaction_enthalpy_at_298_K_kJ_mol": {"ωB97M-V": -212.5, "PW6B95-D3(BJ)": -217.1, "PBE0-D3(BJ)": -206.4, "r²SCAN-D4": -217.9, "CCSD(T)": -215.5, "range": "11.5 kJ/mol, 5% of their mean size", "signs": "agree"}, "of_which_zero_point_kJ_mol": 1.0, "reaction_entropy_at_298_K_J_mol_K": -59.9, "ωB97M-V_reaction_free_energy_at_1_bar_kJ_mol": {"100 °C": -190.2, "200 °C": -184.3, "300 °C": -178.4, "400 °C": -172.4}, "paths": [{"whole_spin": "singlet", "tries": 208, "path": "The lowest found. A lower one may exist.", "stages": [{"saddle_between": "the reactants' complex and the products' complex, by descents on the potential, whose saddle is like this one", "imaginary_mode_cm-1": "1003i", "enthalpy_over_the_free_reactants_at_298_K_kJ_mol": {"ωB97M-V": -74.1, "PW6B95-D3(BJ)": -73.1, "PBE0-D3(BJ)": -82.7, "r²SCAN-D4": -93.3, "range": "20.2 kJ/mol, 25% of their mean size", "signs": "agree"}, "of_which_zero_point_kJ_mol": -3.9, "entropy_at_298_K_J_mol_K": -204.6, "parting": ["Al–C 2.09 Å, order 0.70", "H–O 1.18 Å, order 0.52"], "forming": ["Al–O 1.88 Å, order 0.65; summed over that group's 2 donor atoms, 0.67", "H–C 1.47 Å, order 0.41"], "charge_on_the_first_reactants_atoms_e": -0.06, "structure_Å": "Al 0.00 0.00 0.00; C 1.38 0.86 -1.06; H 1.01 1.09 -2.08; H 1.71 1.81 -0.62; H 2.27 0.22 -1.18; C 0.76 -0.33 1.93; H 0.49 -0.83 2.87; H 1.35 -1.10 1.40; H 1.44 0.50 2.17; C -3.04 -2.03 -0.34; H -3.30 -0.98 -0.13; H -3.13 -2.18 -1.43; H -3.76 -2.68 0.17; C -1.60 -2.32 0.11; H -1.55 -2.17 1.21; C -1.21 -3.77 -0.17; H -0.18 -3.96 0.17; H -1.89 -4.48 0.34; H -1.26 -3.97 -1.26; O -0.70 -1.46 -0.55; C -3.33 2.04 1.40; H -3.59 2.27 2.44; H -3.23 2.96 0.80; H -4.13 1.43 0.96; C -2.06 1.25 1.32; O -1.41 1.22 0.24; O -1.68 0.59 2.35; H -0.63 0.12 2.07"}], "lowest_complexes_found": [{"what": "the reactants' complex", "enthalpy_over_the_free_reactants_at_298_K_kJ_mol": {"ωB97M-V": -85.1, "PW6B95-D3(BJ)": -82.9, "PBE0-D3(BJ)": -85.7, "r²SCAN-D4": -91.1, "range": "8.2 kJ/mol, 10% of their mean size", "signs": "agree"}, "entropy_at_298_K_J_mol_K": -194.5, "parting": ["Al–C 2.00 Å, order 0.95", "H–O 0.99 Å, order 0.88"], "forming": ["Al–O 1.97 Å, order 0.48", "H–C 1.95 Å, order 0.12"], "charge_on_the_first_reactants_atoms_e": -0.25}]}], "rates": {"°C": [100, 200, 300, 400], "log10_rate_constant_cm3_per_molecule_and_s": {"ωB97M-V": [-9.5, -9.5, -10.1, -10.9], "PW6B95-D3(BJ)": [-9.5, -9.5, -10.2, -11.0], "PBE0-D3(BJ)": [-9.5, -9.4, -9.6, -10.3], "r²SCAN-D4": [-9.5, -9.4, -9.4, -9.7], "range": [0.0, 0.1, 0.8, 1.3]}, "ωB97M-V_log10_chance_per_collision": [0.0, -0.1, -0.8, -1.6], "ωB97M-V_limited_at_300_°C_by": "a saddle", "ωB97M-V_tunnelling_factor_at_the_highest_saddle": [1.0, 1.0, 1.0, 1.0]}, "doubts": ["Some of these results are doubtful; see the notes after them."], "notes_on_the_results": {"doubts": ["Its highest saddle lies below the free reactants in electronic energy, where transition-state theory overstates the rate. No barrier was sought on the way into the complex before it."]}, "run_times": ["search over shapes, conformers and spins, with the learned potential OrbMol-v2, 4 runs (5 to 23 atoms): 9 to 95 s each on 4 vCPUs (AMD EPYC, Intel Xeon).", "ωB97X-D3(BJ) relaxations and vibrations, and single points in four functionals, in PySCF, 2 runs (20 to 23 atoms): 726 to 2,325 s each on 8 vCPUs (AMD EPYC).", "ωB97X-D3(BJ) relaxations and vibrations, and single points in four functionals, in PySCF, 2 runs (5 to 8 atoms): 15 to 142 s each on 4 vCPUs (AMD EPYC).", "search for a reaction's path, with the learned potential OrbMol-v2, 2 runs (28 atoms): 1,379 to 1,536 s each on 16 vCPUs (AMD EPYC).", "ωB97X-D3(BJ) saddle search and vibrations, and single points in four functionals, in PySCF (28 atoms): 1,927 s on 16 vCPUs (AMD EPYC).", "ωB97X-D3(BJ) relaxation of a complex, its vibrations, and single points in four functionals, in PySCF (28 atoms): 3,406 s on 16 vCPUs (Intel Xeon).", "CCSD(T) in a triple-zeta basis, and MP2 in that and a quadruple-zeta one, in PySCF (20 atoms): 2,099 s on 16 vCPUs (Intel Xeon).", "CCSD(T) in a triple-zeta basis, and MP2 in that and a quadruple-zeta one, in PySCF (8 atoms): 94 s on 8 vCPUs (AMD EPYC).", "CCSD(T) in a triple-zeta basis, and MP2 in that and a quadruple-zeta one, in PySCF (23 atoms): 10,070 s on 32 vCPUs (Intel Xeon).", "CCSD(T) in a triple-zeta basis, and MP2 in that and a quadruple-zeta one, in PySCF (5 atoms): 7 s on 4 vCPUs (AMD EPYC)."]}